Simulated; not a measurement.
{"material": "P4₂/mnm MgTa₂O₆(100) on P2₁3 RuSi(100)", "family": "junctions of semiconductors and insulators", "design": {"substrate": "RuSi", "film": "MgTa2O6", "fit": 1}, "method": "One abrupt interface between two stoichiometric slabs in vacuum, at 0 K, with the film strained to the substrate. Indices are on the axes of each space group's standard setting. Each crystal was relaxed beforehand in r²SCAN+rVV10 in VASP. The learned potential PET-MAD ranked its faces and endings, and with D3 chose the arrangement, and but for magnetic metals and some other magnets set the film's thinning and inner displacements and each slab's far face, which DFT holds as they are. r²SCAN+rVV10 in our DFT code (PAW, 480 eV, dipole correction) relaxed up to 6 Å on each side of the interface, and the same atoms of each slab alone, for up to three pairs of endings. The values are those of the pair with the highest work of separation less the cost of its two cuts, which is the potential's less what the bare slabs gain in DFT. Band edges are those of the unstrained bulk crystals in HSE06, plus any spin–orbit shift from r²SCAN in VASP, lined up by the atoms' potentials in each slab's middle, and followed to the interface along any field there.", "check_against_measurements": {"summary": "The valence offsets were compared with published measurements on 103 pairs, whatever face was measured, and the conduction offsets on 40, many of them derived from measured gaps. They were 0.91 and 0.93 eV off (root mean square). Half of the valence offsets were within 0.38 eV, but 19 missed by over 1 eV, and the worst by 3.9 eV. Sorted afterwards, those with a face that is said to be made neutral by a partly filled plane, or with a warning of a field, did no better than predicting no change, and those with a gap of over 6 eV were about 1.2 eV off. The work and the dipole are unchecked. About a fifth of the library was added after this comparison: most of its magnets, ordered alloys and semimetals, every crystal of over 24 atoms, and those with Pr, Nd or a noble gas.", "properties": {"valence offset": {"bar": "missed, with a mean error in a change of 0.92 eV, against a bar of 0.35 and 1.76 for predicting no change", "least_change_taken_as_resolved": "0.95 eV"}, "conduction offset": {"bar": "missed, with a mean error in a change of 0.70 eV, against a bar of 0.35 and 1.42 for predicting no change", "least_change_taken_as_resolved": "0.95 eV"}}}, "warnings": ["Nothing tests how far the two crystals would react in time, or whether this interface could be grown. Other faces, endings or oxygen contents can give very different values."], "caution": "Some of these results are doubtful; see the notes after them.", "substrate": {"formula": "RuSi", "space_group": "P2_13", "lattice_lengths_A": [4.701, 4.701, 4.701], "face": "(100)", "cells_in_the_ending": 1, "outer_planes_before_relaxing": "RuSi, RuSi at 1.1 Å, RuSi at 2.4 Å", "on_the_relaxed_bare_face": "each element's outermost atom lies at a depth of 0.0 Å for Ru and 0.0 Å for Si", "hse06_gap_eV": 0.7, "r2scan_rvv10_gap_without_spin_orbit_coupling_eV": 0.3, "spin_orbit_coupling_included": true, "bare_ionisation_energy_eV": 4.96, "bare_electron_affinity_eV": 4.27}, "film": {"formula": "MgTa2O6", "space_group": "P4_2/mnm", "lattice_lengths_A": [4.706, 4.706, 9.176], "face": "(100)", "cells_in_the_ending": 1, "outer_planes_before_relaxing": "O₃, MgTa₂ at 1.0 Å, O₃ at 1.9 Å, O₃ at 2.4 Å", "on_the_relaxed_bare_face": "each element's outermost atom lies at a depth of 0.0 Å for O, 0.9 Å for Mg and 1.1 Å for Ta", "note": "The lattice lengths are the unstrained crystal's, and the bare levels the strained film's.", "hse06_gap_eV": 4.44, "r2scan_rvv10_gap_without_spin_orbit_coupling_eV": 3.41, "spin_orbit_coupling_included": true, "bare_ionisation_energy_eV": 8.91, "bare_electron_affinity_eV": 4.46}, "fit": "1 cell of MgTa₂O₆(100) on 2 of RuSi(100), with [010] along [010], in 44.2 Å² and 152 atoms; the film is strained by +2.5% and −0.1% in the plane and −1.0% along its normal", "values": {"valence_offset_eV": -3.19, "conduction_offset_eV": 0.56, "work_of_separation_J_per_m2": 1.15, "shortest_distance_across_A": 1.77, "interface_dipole_eV": 0.75, "alignment": "straddling (type I), with the lower conduction edge in RuSi and the higher valence edge in RuSi"}, "standard_errors": {}, "definitions": {"valence_offset_eV": "The film's valence edge less the substrate's.", "conduction_offset_eV": "The film's conduction edge less the substrate's.", "work_of_separation_J_per_m2": "The energy to part the interface into two relaxed slabs, with the film still strained.", "shortest_distance_across_A": "The shortest distance between an atom of the substrate and one of the film.", "interface_dipole_eV": "How far joining raises the film's levels against the substrate's, from where a common vacuum level puts them."}, "search": ["the learned potential PET-MAD, with D3's dispersion, relaxed 32 placings, and has a work of separation of 1.24 J/m² for this one", "RuSi ends, before relaxing and in one cell of its face, in RuSi, RuSi at 1.1 Å, RuSi at 2.4 Å", "MgTa₂O₆ ends, before relaxing and in one cell of its face, in O₃, MgTa₂ at 1.0 Å, O₃ at 1.9 Å, O₃ at 2.4 Å"], "other_endings": [], "bonding": "shortest distance across 1.77 Å (O–Si, the film's atom first); contacts within 1.17 times their covalent radii and 0.7 Å of both atoms' shortest: O–Si 2.3 per nm² at 1.77 Å, O–Ru 6.8 per nm² at 2.05–2.36 Å, Ta–Ru 2.3 per nm² at 2.75 Å, Ta–Si 2.3 per nm² at 3.28 Å", "structure": {"cell_A": [[4.701, 0.0, 0.0], [0.0, 9.402, 0.0], [0.0, 0.0, 56.0]], "symbols": "Ru Si Si Ru Ru Si Si Ru Ru Si Si Ru Ru Si Si Ru Ru Si Si Ru Ru Si Si Ru Ru Si Si Ru Ru Si Si Ru Ru Si Si Ru Ru Si Si Ru Ru Si Si Ru Ru Si Si Ru Ru Si Si Ru Ru Si Si Ru Ru Si Si Ru Ru Si Si Ru Ru Si Si Ru Ru Si Si Ru Ru Si Si Ru Ru Si Si Ru O O O Mg Ta Ta O O O O O O Mg Ta Ta O O O O O O Mg Ta Ta O O O O O O Mg Ta Ta O O O O O O Mg Ta Ta O O O O O O Mg Ta Ta O O O O O O Mg Ta Ta O O O O O O Mg Ta Ta O O O", "substrate_atoms": 80, "positions_from_the_learned_potential_A": [[0.49, 2.01, 7.19], [2.88, 2.8, 7.22], [0.42, 4.34, 7.91], [2.85, 0.48, 8.07], [1.84, 2.91, 9.4], [4.28, 1.94, 9.41], [1.95, 0.43, 10.28], [4.15, 4.15, 10.42], [0.55, 1.79, 11.64], [2.77, 2.77, 11.79], [0.41, 4.29, 12.61], [2.92, 0.56, 12.76], [1.79, 2.92, 13.98], [4.29, 1.94, 14.14], [1.94, 0.41, 14.96], [4.14, 4.14, 15.11], [0.56, 1.79, 16.34], [2.76, 2.76, 16.49], [0.41, 4.29, 17.31], [2.92, 0.56, 17.46], [1.79, 2.92, 18.69], [4.29, 1.94, 18.84], [1.94, 0.41, 19.66], [4.14, 4.14, 19.82], [0.56, 1.79, 21.04], [2.76, 2.76, 21.19], [0.41, 4.29, 22.01], [2.92, 0.56, 22.17], [1.79, 2.92, 23.39], [4.29, 1.94, 23.54], [1.95, 0.43, 24.38], [4.14, 4.13, 24.5], [0.58, 1.81, 25.74], [2.75, 2.82, 25.93], [0.37, 4.23, 26.75], [2.91, 0.64, 26.81], [1.76, 2.86, 28.17], [4.2, 1.99, 28.68], [1.74, 0.44, 28.84], [4.04, 4.43, 29.13], [0.49, 6.71, 7.19], [2.88, 7.5, 7.22], [0.42, 9.04, 7.91], [2.85, 5.18, 8.07], [1.84, 7.62, 9.4], [4.28, 6.64, 9.41], [1.95, 5.13, 10.28], [4.15, 8.85, 10.42], [0.55, 6.49, 11.64], [2.77, 7.47, 11.79], [0.41, 8.99, 12.61], [2.92, 5.27, 12.76], [1.79, 7.62, 13.98], [4.29, 6.64, 14.14], [1.94, 5.11, 14.96], [4.14, 8.84, 15.11], [0.56, 6.49, 16.34], [2.76, 7.46, 16.49], [0.41, 8.99, 17.31], [2.92, 5.27, 17.46], [1.79, 7.62, 18.69], [4.29, 6.64, 18.84], [1.94, 5.11, 19.66], [4.14, 8.84, 19.82], [0.56, 6.49, 21.04], [2.76, 7.46, 21.19], [0.41, 8.99, 22.01], [2.92, 5.27, 22.17], [1.79, 7.62, 23.39], [4.29, 6.64, 23.54], [1.93, 5.1, 24.35], [4.16, 8.86, 24.52], [0.53, 6.46, 25.71], [2.74, 7.48, 25.81], [0.4, 9.02, 26.74], [2.86, 5.24, 26.74], [1.84, 7.54, 27.99], [4.3, 6.69, 28.11], [1.74, 5.23, 28.88], [4.15, 8.9, 29.04], [1.54, 2.79, 48.81], [1.54, 6.27, 48.81], [1.83, 9.23, 48.69], [1.11, 4.53, 47.89], [1.17, 7.68, 47.73], [1.17, 1.38, 47.73], [4.63, 9.23, 47.09], [4.64, 6.24, 46.88], [4.64, 2.82, 46.88], [2.4, 1.47, 46.34], [2.4, 7.59, 46.34], [2.46, 4.53, 46.31], [3.44, 9.23, 45.46], [3.42, 2.99, 45.43], [3.42, 6.07, 45.43], [4.29, 4.53, 44.55], [4.33, 7.57, 44.5], [4.33, 1.49, 44.5], [1.97, 2.86, 44.05], [1.97, 6.2, 44.05], [1.93, 9.23, 44.0], [1.05, 4.53, 43.11], [1.05, 7.67, 43.11], [1.05, 1.4, 43.11], [0.17, 9.23, 42.22], [0.11, 6.2, 42.16], [0.11, 2.86, 42.16], [2.46, 1.49, 41.72], [2.46, 7.57, 41.72], [2.52, 4.53, 41.67], [3.4, 9.23, 40.78], [3.4, 2.97, 40.78], [3.41, 6.1, 40.78], [4.29, 4.53, 39.89], [4.35, 7.57, 39.83], [4.35, 1.5, 39.83], [2.0, 2.87, 39.39], [2.0, 6.19, 39.39], [1.94, 9.23, 39.34], [1.05, 4.53, 38.45], [1.05, 7.67, 38.45], [1.05, 1.4, 38.45], [0.17, 9.23, 37.56], [0.11, 6.2, 37.5], [0.11, 2.86, 37.5], [2.46, 1.49, 37.06], [2.46, 7.57, 37.06], [2.52, 4.53, 37.01], [3.4, 9.23, 36.12], [3.4, 2.97, 36.12], [3.41, 6.1, 36.12], [4.28, 4.53, 35.21], [4.36, 7.59, 35.21], [4.36, 1.48, 35.19], [2.0, 2.88, 34.67], [2.01, 6.19, 34.68], [2.0, 9.23, 34.61], [1.02, 4.53, 33.73], [1.05, 7.67, 33.82], [1.05, 1.4, 33.81], [0.11, 9.24, 32.96], [4.67, 6.22, 32.96], [4.7, 2.79, 32.87], [2.31, 1.54, 32.27], [2.27, 7.5, 32.27], [2.37, 4.5, 32.17], [3.29, 9.26, 31.67], [3.43, 3.04, 31.44], [3.52, 6.15, 31.42], [4.68, 4.55, 31.08], [4.24, 7.68, 30.66], [4.07, 1.42, 30.39]], "relaxed_positions_A": [[0.49, 2.01, 7.19], [2.88, 2.8, 7.22], [0.42, 4.34, 7.91], [2.85, 0.48, 8.07], [1.84, 2.91, 9.4], [4.28, 1.94, 9.41], [1.95, 0.43, 10.28], [4.15, 4.15, 10.42], [0.55, 1.79, 11.64], [2.77, 2.77, 11.79], [0.41, 4.29, 12.61], [2.92, 0.56, 12.76], [1.79, 2.92, 13.98], [4.29, 1.94, 14.14], [1.94, 0.41, 14.96], [4.14, 4.14, 15.11], [0.56, 1.79, 16.34], [2.76, 2.76, 16.49], [0.41, 4.29, 17.31], [2.92, 0.56, 17.46], [1.79, 2.92, 18.69], [4.29, 1.94, 18.84], [1.94, 0.41, 19.66], [4.14, 4.14, 19.82], [0.56, 1.79, 21.04], [2.76, 2.76, 21.19], [0.41, 4.29, 22.01], [2.92, 0.56, 22.17], [1.79, 2.92, 23.39], [4.29, 1.94, 23.54], [1.94, 0.43, 24.39], [4.14, 4.12, 24.49], [0.57, 1.81, 25.73], [2.75, 2.82, 25.96], [0.39, 4.23, 26.74], [2.92, 0.64, 26.82], [1.73, 2.84, 28.2], [4.21, 1.98, 28.77], [1.77, 0.39, 28.89], [3.99, 4.44, 29.2], [0.49, 6.71, 7.19], [2.88, 7.5, 7.22], [0.42, 9.04, 7.91], [2.85, 5.18, 8.07], [1.84, 7.62, 9.4], [4.28, 6.64, 9.41], [1.95, 5.13, 10.28], [4.15, 8.85, 10.42], [0.55, 6.49, 11.64], [2.77, 7.47, 11.79], [0.41, 8.99, 12.61], [2.92, 5.27, 12.76], [1.79, 7.62, 13.98], [4.29, 6.64, 14.14], [1.94, 5.11, 14.96], [4.14, 8.84, 15.11], [0.56, 6.49, 16.34], [2.76, 7.46, 16.49], [0.41, 8.99, 17.31], [2.92, 5.27, 17.46], [1.79, 7.62, 18.69], [4.29, 6.64, 18.84], [1.94, 5.11, 19.66], [4.14, 8.84, 19.82], [0.56, 6.49, 21.04], [2.76, 7.46, 21.19], [0.41, 8.99, 22.01], [2.92, 5.27, 22.17], [1.79, 7.62, 23.39], [4.29, 6.64, 23.54], [1.93, 5.1, 24.36], [4.15, 8.85, 24.51], [0.53, 6.47, 25.7], [2.74, 7.48, 25.83], [0.41, 9.03, 26.76], [2.88, 5.24, 26.76], [1.83, 7.54, 27.99], [4.29, 6.68, 28.15], [1.72, 5.23, 28.89], [4.13, 8.89, 29.08], [1.56, 2.77, 48.87], [1.55, 6.26, 48.87], [1.84, 9.21, 48.75], [1.12, 4.51, 47.94], [1.18, 7.66, 47.79], [1.18, 1.36, 47.79], [4.64, 9.21, 47.15], [4.66, 6.22, 46.94], [4.65, 2.81, 46.94], [2.41, 1.45, 46.39], [2.41, 7.58, 46.4], [2.47, 4.51, 46.37], [3.45, 9.21, 45.51], [3.43, 2.97, 45.49], [3.43, 6.06, 45.49], [4.3, 4.51, 44.61], [4.34, 7.55, 44.56], [4.34, 1.47, 44.56], [1.98, 2.85, 44.11], [1.98, 6.18, 44.11], [1.94, 9.22, 44.06], [1.06, 4.51, 43.17], [1.07, 7.65, 43.17], [1.06, 1.38, 43.17], [0.18, 9.22, 42.28], [0.12, 6.18, 42.22], [0.12, 2.85, 42.22], [2.47, 1.48, 41.78], [2.47, 7.55, 41.78], [2.53, 4.51, 41.73], [3.42, 9.22, 40.84], [3.41, 2.95, 40.84], [3.42, 6.08, 40.84], [4.3, 4.51, 39.94], [4.36, 7.55, 39.89], [4.36, 1.48, 39.89], [2.01, 2.85, 39.45], [2.01, 6.18, 39.45], [1.95, 9.22, 39.4], [1.06, 4.51, 38.51], [1.07, 7.65, 38.51], [1.06, 1.38, 38.51], [0.18, 9.22, 37.62], [0.12, 6.18, 37.56], [0.12, 2.85, 37.56], [2.47, 1.48, 37.12], [2.47, 7.55, 37.12], [2.53, 4.51, 37.07], [3.42, 9.22, 36.18], [3.41, 2.95, 36.18], [3.42, 6.08, 36.18], [4.3, 4.51, 35.29], [4.37, 7.56, 35.28], [4.38, 1.48, 35.27], [2.02, 2.86, 34.76], [2.02, 6.17, 34.76], [2.0, 9.21, 34.68], [1.04, 4.51, 33.78], [1.06, 7.64, 33.86], [1.06, 1.38, 33.85], [0.11, 9.22, 33.03], [4.69, 6.2, 33.02], [4.72, 2.78, 32.94], [2.35, 1.52, 32.35], [2.28, 7.48, 32.34], [2.41, 4.48, 32.25], [3.3, 9.23, 31.73], [3.45, 3.03, 31.5], [3.54, 6.13, 31.47], [4.7, 4.53, 31.13], [4.26, 7.67, 30.73], [4.11, 1.41, 30.45]], "largest_force_eV_per_A": 0.042}, "notes_on_the_results": {"warnings": ["Alone, the slab of RuSi has states deep in its gap, as a face that isn't fully reconstructed does. Its bare levels, the dipole and the work may therefore be far from a real surface's, and so may the line-up where the crystals hardly bond.", "The joined cell has next to no gap in r²SCAN, so the offsets depend on how the states there are filled."]}, "run_times": ["structure search with the learned potential PET-MAD and D3 (152 atoms): 261 s on 16 vCPUs (Intel Xeon).", "r²SCAN+rVV10 potentials and edges of a bulk crystal in our DFT code, 2 runs (8 to 18 atoms): 6 to 7 s each on 16 vCPUs (AMD EPYC).", "HSE06 band edges of a bulk crystal in our DFT code, 2 runs (8 to 18 atoms): 9 to 15 s each on 16 vCPUs (AMD EPYC, Intel Xeon).", "r²SCAN+rVV10 relaxation of a slab in our DFT code, 3 runs (72 to 152 atoms): 43 to 497 s each on 16 vCPUs (AMD EPYC, Intel Xeon).", "r²SCAN+rVV10 single point of a slab in our DFT code, 3 runs (72 to 152 atoms): 33 to 218 s each on 16 vCPUs (Intel Xeon)."]}